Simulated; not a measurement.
{"property": "nucleation of a metal on a surface: a small cluster, flat against heaped", "metal": "Nb", "atoms": 4, "substrate": "hydroxylated monoclinic HfO₂(-111), with 2.3 terminal OH and 2.3 bridging OH per nm²", "series": ["Nb clusters on hydroxylated monoclinic HfO₂(-111), with 2.3 terminal OH and 2.3 bridging OH per nm², by the number of atoms", "Clusters of 4 atoms on hydroxylated monoclinic HfO₂(-111), with 2.3 terminal OH and 2.3 bridging OH per nm², by the metal", "Clusters of 4 Nb atoms, by the substrate"], "slab": "The slab was cut from the bulk crystal, with 3 trilayers, of which the lowest is held. Water was split on it, at places that were sought with the learned potential PET-MAD and ranked in r²SCAN+rVV10. Its back has the same ending, which is held too. Its cell has 126 atoms. A terminal OH can lean over to bridge two Hf at almost no change of energy, so an adsorbate can move it. On the like face of ZrO₂ every OH is bridging.", "method": "Plane-wave PAW DFT, with a dipole correction, a 2×2 k-mesh and 0.03 eV of Gaussian smearing, from which the energies are extrapolated to none. r²SCAN+rVV10 (cutoff 570 eV) chose the structures. PBEsol (510 eV) and rev-vdW-DF2 (510 eV) relaxed those again wherever they give a value, with no wider search. All are on r²SCAN+rVV10's lattice. HSE06+D3(BJ) (510 eV) gives single points on r²SCAN+rVV10's structures. In the DFT code each final energy had a search for lower electronic states with collinear spins, which doesn't try every magnetic order. There is no spin–orbit, zero-point or thermal term, and no vibrations were calculated. The free atom is in each method's lowest state, which needn't be the real atom's.", "search": "The learned potentials PET-MAD-S v1.6.0 and PET-OMat-S v1.0.0 (with D3) and a third one relaxed 470 random, grown and altered starts, and any that split or came within 4.3 Å of its periodic image was dropped. r²SCAN+rVV10 at 450 eV on a 1×1 k-mesh shifted off Γ began to relax 21 of their low structures, and went on with 8, of which 3 had the full settings. A potential also chose some of the relaxations' steps, but every structure here ends on DFT's own forces (at most 0.06 eV/Å, or 0.08 in the other relaxed methods).", "definitions": "A cluster is heaped if an atom sits on top of others, or stands over 1.2 Å above one and clearly further from the slab, so an upright one counts. Any other is called flat, and can be tilted, puckered or even three-dimensional. Either may be a saddle. One under which a bond of the slab has parted counts apart, as reacted. Reactions, alloying and defects weren't searched for. But for their difference, the energies are of the lower of flat and heaped, and a positive binding is a gain.", "known_errors": "This method missed our own marks against measurements. In r²SCAN+rVV10, dimers' binding on metals had a median error of 47% (0.09 eV; always guessing the measured median gives 34%), too strong in 6 of 14, with the right sign in 10 of 11 changes over 0.1 eV. Lone atoms' binding, nearly all on metals, had a median error of 26% (0.53 eV; always guessing the measured median gives 15%), too strong in 21 of 26, with the right sign in 48 of 62 changes over 0.1 eV. Whether the flat cluster of six is the lower gave the observed wetting in 50 of 59 pairs, and wrongly said 'wets' in 9 and 'does not wet' in 0, while guessing that metals alone are wetted gets 50. No nitride, silica or passivated face was among these. A search of twice the effort from another seed, on 25 random pairs of this sort, ended over 0.1 eV lower for 8 of 129 structures and as much higher for 1 (by at most 1.2 eV, or 11% of that one's binding against free atoms). It found 6 forms that the first hadn't, and missed 3. With a denser mesh (and a metal one layer thicker) or a wider sheet, the binding per atom of 12 clusters of four against free atoms moved by at most 0.09 eV (2%). Heaped less flat moved by at most 0.11 eV (10% of its mean size), but for one case whose new search missed the lowest heap, by 2.0 eV.", "doubts": ["Some of these results are doubtful; see the notes after them."], "energies_eV": {"heaped less flat, for the whole cluster (positive if flat is lower)": {"r²SCAN+rVV10": 0.55, "rev-vdW-DF2": 0.54, "HSE06+D3(BJ)": 0.5}, "binding per atom, against lone adatoms": {"r²SCAN+rVV10": 1.64, "rev-vdW-DF2": 2.02, "HSE06+D3(BJ)": 1.59}, "binding of the last atom, against a lone adatom": {"r²SCAN+rVV10": 2.74, "rev-vdW-DF2": 3.09}, "energy per atom over the bulk metal": {"r²SCAN+rVV10": 2.33, "rev-vdW-DF2": 2.34}, "binding per atom, against free atoms": {"r²SCAN+rVV10": 4.43, "rev-vdW-DF2": 5.01, "HSE06+D3(BJ)": 4.38}, "binding against two clusters, of 2 and 2 atoms": {"r²SCAN+rVV10": 2.63, "rev-vdW-DF2": 2.73, "HSE06+D3(BJ)": 2.49}}, "agreement_on_the_sign": {"heaped less flat, for the whole cluster (positive if flat is lower)": "all 3 methods agree", "binding per atom, against lone adatoms": "all 3 methods agree"}, "changes_of_form": ["In PBEsol the flat cluster reacted with the surface."], "reacted_over_the_lowest_intact_in_r²SCAN+rVV10_eV": -1.98, "structures_in_r²SCAN+rVV10": {"surface_cell_ang": [[11.87, 0.0], [-4.94, 11.03]], "flat": {"shape": "planar", "raised_atoms": 0, "distances_between_neighbours_ang": [2.32, 2.35, 2.61, 2.64, 2.83], "each_atom's_nearest_in_the_slab_ang": ["O 2.17", "O 2.14, O 2.21", "O 2.26", "O 2.16"], "heights_over_the_clean_slab's_highest_atom_but_H_ang": [1.25, 0.58, 1.11, 0.91], "largest_move_of_a_slab_atom_but_H_ang": 1.46, "bader_charge_e": 0.88, "atoms'_Hirshfeld_moments_muB": [-0.7, -0.2, 0.7, 0.0], "moment_of_the_cell_muB": 0.0, "highest_filled_and_lowest_empty_level_on_the_mesh_from_the_vacuum_eV": [-3.72, -2.92], "binding_within_the_cluster_lifted_off_and_frozen_eV": 11.03, "binding_of_that_frozen_cluster_to_the_slab_eV": 6.68, "distance_to_its_periodic_image_ang": 9.0, "atoms_from_its_middle_ang": ["Nb 1.15 1.65 0.29", "Nb -0.99 0.96 -0.38", "Nb 1.03 -0.96 0.15", "Nb -1.18 -1.65 -0.05"], "nearest_slab_atoms_ang": ["O -0.74 1.21 -2.49", "O -1.59 -2.43 -2.03", "O 2.06 2.36 -1.55", "O -2.59 2.34 -1.00", "O 2.57 -2.26 -0.87", "H 2.58 3.20 -1.25", "H 3.44 -2.30 -0.47", "H -3.83 -0.94 -0.96", "H -2.95 3.16 -0.65", "Hf -0.28 -0.83 -2.79", "O 1.73 -0.25 -2.83", "Hf -2.82 1.64 -2.98", "Hf 0.19 3.17 -2.50"]}, "heaped": {"shape": "three-dimensional", "raised_atoms": 1, "distances_between_neighbours_ang": [2.48, 2.48, 2.53, 2.68, 2.73, 3.32], "each_atom's_nearest_in_the_slab_ang": ["H 3.14", "O 2.18, O 2.24, H 2.43", "O 2.21, O 2.32", "O 2.11"], "heights_over_the_clean_slab's_highest_atom_but_H_ang": [2.69, 0.71, 0.74, 0.86], "largest_move_of_a_slab_atom_but_H_ang": 0.63, "bader_charge_e": 1.07, "atoms'_Hirshfeld_moments_muB": [1.5, -0.4, -1.3, 0.4], "moment_of_the_cell_muB": 0.0, "highest_filled_and_lowest_empty_level_on_the_mesh_from_the_vacuum_eV": [-3.38, -2.75], "binding_within_the_cluster_lifted_off_and_frozen_eV": 10.98, "binding_of_that_frozen_cluster_to_the_slab_eV": 6.17, "distance_to_its_periodic_image_ang": 9.4, "atoms_from_its_middle_ang": ["Nb 0.45 -0.39 1.44", "Nb 1.57 0.60 -0.54", "Nb -1.13 -1.34 -0.51", "Nb -0.90 1.13 -0.39"], "nearest_slab_atoms_ang": ["O -0.95 1.64 -2.44", "O 3.34 1.76 -1.09", "O -2.94 -2.47 -1.04", "O 1.97 -1.17 -1.84", "O -0.70 -2.40 -2.53", "H 1.68 -1.76 -1.11", "O 1.50 1.24 -2.99", "H -3.75 -2.20 -0.59", "H 4.18 1.65 -0.64", "Hf 0.08 -0.34 -2.89", "Hf -2.78 -1.84 -3.11", "H -3.20 3.32 -1.50"]}, "reacted": {"shape": "planar", "distances_between_neighbours_ang": [2.37, 2.46, 2.55, 2.55, 2.82], "each_atom's_nearest_in_the_slab_ang": ["O 2.13, O 2.24", "H 1.97, O 2.11", "O 2.04", "H 1.95, O 2.20"], "heights_over_the_clean_slab's_highest_atom_but_H_ang": [0.77, 0.84, 1.21, 1.41], "slab_bonds_parted": {"H–O": 1}, "largest_move_of_a_slab_atom_but_H_ang": 0.66, "bader_charge_e": 1.88, "atoms'_Hirshfeld_moments_muB": [-0.9, -0.3, 0.0, -0.6], "moment_of_the_cell_muB": -2.0, "highest_filled_and_lowest_empty_level_on_the_mesh_from_the_vacuum_eV": [-3.78, -2.98], "distance_to_its_periodic_image_ang": 9.1, "atoms_from_its_middle_ang": ["Nb -1.32 -1.58 -0.29", "Nb -1.05 0.95 -0.22", "Nb 1.08 -0.86 0.16", "Nb 1.29 1.49 0.35"], "nearest_slab_atoms_ang": ["H -0.32 1.81 1.40", "O 1.74 -1.21 -1.75", "O -1.15 1.55 -2.24", "O -1.01 -2.40 -2.23", "O 3.01 1.79 -0.98", "O -3.26 -2.50 -0.92", "H 3.83 1.44 -0.59", "H -4.05 -2.17 -0.50", "Hf 0.04 -0.36 -2.68", "Hf -3.03 -1.89 -3.00"]}}, "states_in_HSE06+D3(BJ)": {"flat": {"moment_of_the_cell_muB": 0.0, "highest_filled_and_lowest_empty_level_on_the_mesh_from_the_vacuum_eV": [-3.78, -2.54]}, "heaped": {"moment_of_the_cell_muB": 0.0, "highest_filled_and_lowest_empty_level_on_the_mesh_from_the_vacuum_eV": [-3.46, -2.36]}, "clean slab": {"band_edges_from_the_vacuum_on_a_2x2_mesh_through_Gamma_eV": [-7.74, -1.76]}, "D3's_part_of_heaped_less_flat_which_can_jump_with_coordination_eV": 0.21}, "lone_adatom": {"binding_against_the_free_atom_eV": {"r²SCAN+rVV10": 2.79, "PBEsol": 3.12, "rev-vdW-DF2": 2.99, "HSE06+D3(BJ)": 2.8}, "in_r²SCAN+rVV10": {"each_atom's_nearest_in_the_slab_ang": ["O 2.08, O 2.23"], "heights_over_the_clean_slab's_highest_atom_but_H_ang": [0.4], "largest_move_of_a_slab_atom_but_H_ang": 0.54, "bader_charge_e": 0.59, "atoms'_Hirshfeld_moments_muB": [2.5], "moment_of_the_cell_muB": 3.0, "highest_filled_and_lowest_empty_level_on_the_mesh_from_the_vacuum_eV": [-3.36, -2.05]}}, "free_atom's_unpaired_electrons": {"r²SCAN+rVV10": 5.0, "PBEsol": 5.0, "rev-vdW-DF2": 5.0, "HSE06+D3(BJ)": 5.0}, "bulk_metal_cohesive_energy_eV": {"r²SCAN+rVV10": 6.76, "PBEsol": 7.7, "rev-vdW-DF2": 7.34}, "clean_slab_in_r²SCAN+rVV10": {"band_edges_from_the_vacuum_on_a_2x2_mesh_through_Gamma_eV": [-7.01, -2.15]}, "other_runs": "Those of the lone adatom, the clean slab and the other references are in this pair's record of two atoms, and each smaller cluster's in its own.", "notes_on_the_results": {"doubts": ["Under the flat cluster of 3, a slab atom over 4.5 Å away moved by 1.7 Å, so its energy may include a change of the surface itself.", "With 2, 3 and 4 Nb a reacted structure lies lower in r²SCAN+rVV10, so the intact ones that the energies use are only metastable.", "The program questioned the state or energy of the free atom in PBEsol (fractionally_occupied_shell) and the free atom in rev-vdW-DF2 (fractionally_occupied_shell)."]}, "run_times": ["relaxations with a learned potential, and not DFT, 5 runs (130 atoms): 2 to 29 s each on one shared H100.", "search for a cluster's structures on the learned potential PET-MAD-S v1.6.0 (130 atoms): 1,392 s on 8 vCPUs (AMD EPYC).", "search for a cluster's structures on the learned potential PET-OMat-S v1.0.0 (130 atoms): 979 s on 8 vCPUs (AMD EPYC).", "r²SCAN+rVV10 points of a first look at a cluster, in the DFT code, 13 runs (130 atoms): 20 to 33 s each on one H100.", "r²SCAN+rVV10 points of a first look at a cluster (first steps chosen on PET-MAD-S v1.6.0, corrected to them), in the DFT code, 5 runs (130 atoms): 35 to 44 s each on one H100.", "r²SCAN+rVV10 points of a first look at a cluster (first steps chosen on PET-OMat-S v1.0.0, corrected to them), in the DFT code, 3 runs (130 atoms): 29 to 37 s each on one H100.", "r²SCAN+rVV10 points that relax a cluster, in the DFT code, 5 runs (130 atoms): 27 to 36 s each on one H100.", "r²SCAN+rVV10 points that relax a cluster (first steps chosen on PET-OMat-S v1.0.0, corrected to them), in the DFT code, 2 runs (130 atoms): 34 to 78 s each on one H100.", "r²SCAN+rVV10 points that relax a cluster (first steps chosen on PET-MAD-S v1.6.0, corrected to them), in the DFT code (130 atoms): 40 s on one H100.", "r²SCAN+rVV10 points that relax a cluster, with the search for lower states, in the DFT code, 2 runs (130 atoms): 72 to 80 s each on one H100.", "r²SCAN+rVV10 points that relax a cluster, with the search for lower states (first steps chosen on PET-MAD-S v1.6.0, corrected to them), in the DFT code (130 atoms): 196 s on one H100.", "PBEsol points that relax a cluster, with the search for lower states, in the DFT code, 3 runs (130 atoms): 78 to 95 s each on one H100.", "rev-vdW-DF2 points that relax a cluster, with the search for lower states, in the DFT code, 2 runs (130 atoms): 70 to 85 s each on one H100.", "HSE06+D3(BJ) single point of a cluster on its slab, with the search for lower states, in the DFT code, 2 runs (130 atoms): 171 to 234 s each on one H100.", "r²SCAN+rVV10 single points of a cluster lifted off its slab, with the search for lower states, in the DFT code, 2 runs (4 atoms): 15 to 18 s each on one H100."]}